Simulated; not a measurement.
{"material": "P-3m1 Ba₅Nb₄O₁₅(0001) on Immm Li₂PdO₂(011)", "family": "junctions of semiconductors and insulators", "design": {"substrate": "Li2PdO2", "film": "Ba5Nb4O15", "fit": 1}, "method": "One abrupt interface between two stoichiometric slabs in vacuum, at 0 K, with the film strained to the substrate. Indices are on the axes of each space group's standard setting. Each crystal was relaxed beforehand in r²SCAN+rVV10 in VASP. The learned potential PET-MAD ranked its faces and endings, and with D3 chose the arrangement, and but for magnetic metals and some other magnets set the film's thinning and inner displacements and each slab's far face, which DFT holds as they are. r²SCAN+rVV10 in our DFT code (PAW, 480 eV, dipole correction) relaxed up to 6 Å on each side of the interface, and the same atoms of each slab alone, for up to three pairs of endings. The values are those of the pair with the highest work of separation less the cost of its two cuts, which is the potential's less what the bare slabs gain in DFT. Band edges are those of the unstrained bulk crystals in HSE06, plus any spin–orbit shift from r²SCAN in VASP, lined up by the atoms' potentials in each slab's middle, and followed to the interface along any field there.", "check_against_measurements": {"summary": "The valence offsets were compared with published measurements on 103 pairs, whatever face was measured, and the conduction offsets on 40, many of them derived from measured gaps. They were 0.91 and 0.93 eV off (root mean square). Half of the valence offsets were within 0.38 eV, but 19 missed by over 1 eV, and the worst by 3.9 eV. Sorted afterwards, those with a face that is said to be made neutral by a partly filled plane, or with a warning of a field, did no better than predicting no change, and those with a gap of over 6 eV were about 1.2 eV off. The work and the dipole are unchecked. About a fifth of the library was added after this comparison: most of its magnets, ordered alloys and semimetals, every crystal of over 24 atoms, and those with Pr, Nd or a noble gas.", "properties": {"valence offset": {"bar": "missed, with a mean error in a change of 0.92 eV, against a bar of 0.35 and 1.76 for predicting no change", "least_change_taken_as_resolved": "0.95 eV"}, "conduction offset": {"bar": "missed, with a mean error in a change of 0.70 eV, against a bar of 0.35 and 1.42 for predicting no change", "least_change_taken_as_resolved": "0.95 eV"}}}, "known_limit": "Our DFT code often warns that a k-mesh, which is shifted off Γ, lacks the crystal's symmetry. For 107 bulk crystals with that warning, the HSE06 gaps were within 0.1 eV of VASP's. Its effect on the slabs is untested.", "warnings": ["Nothing tests how far the two crystals would react in time, or whether this interface could be grown. Other faces, endings or oxygen contents can give very different values."], "substrate": {"formula": "Li2PdO2", "space_group": "Immm", "lattice_lengths_A": [2.988, 3.732, 9.159], "face": "(011)", "cells_in_the_ending": 1, "outer_planes_before_relaxing": "Li, O at 0.5 Å, Pd at 1.0 Å, O at 1.6 Å", "on_the_relaxed_bare_face": "each element's outermost atom lies at a depth of 0.0 Å for Li, 0.4 Å for O and 0.9 Å for Pd", "hse06_gap_eV": 3.25, "r2scan_rvv10_gap_without_spin_orbit_coupling_eV": 1.61, "spin_orbit_coupling_included": true, "bare_ionisation_energy_eV": 4.93, "bare_electron_affinity_eV": 1.69}, "film": {"formula": "Ba5Nb4O15", "space_group": "P-3m1", "lattice_lengths_A": [5.789, 5.789, 11.753], "face": "(0001)", "cells_in_the_ending": 1, "outer_planes_before_relaxing": "Ba, O₃ at 0.5 Å, Nb at 1.3 Å, BaO₃ at 2.7 Å", "on_the_relaxed_bare_face": "each element's outermost atom lies at a depth of 0.0 Å for Ba, 0.2 Å for O and 1.1 Å for Nb", "note": "The lattice lengths are the unstrained crystal's, and the bare levels the strained film's.", "hse06_gap_eV": 4.1, "r2scan_rvv10_gap_without_spin_orbit_coupling_eV": 3.18, "spin_orbit_coupling_included": true, "bare_ionisation_energy_eV": 5.99, "bare_electron_affinity_eV": 1.89}, "fit": "2 cells of Ba₅Nb₄O₁₅(0001) on 4 of Li₂PdO₂(011), with [11-20] along [100], in 59.1 Å² and 236 atoms; the film is strained by +3.2% and −1.4% in the plane and −0.4% along its normal", "values": {"valence_offset_eV": -2.31, "conduction_offset_eV": -1.45, "work_of_separation_J_per_m2": 1.15, "shortest_distance_across_A": 2.0, "interface_dipole_eV": -1.25, "alignment": "staggered (type II), with the lower conduction edge in Ba₅Nb₄O₁₅ and the higher valence edge in Li₂PdO₂"}, "standard_errors": {}, "definitions": {"valence_offset_eV": "The film's valence edge less the substrate's.", "conduction_offset_eV": "The film's conduction edge less the substrate's.", "work_of_separation_J_per_m2": "The energy to part the interface into two relaxed slabs, with the film still strained.", "shortest_distance_across_A": "The shortest distance between an atom of the substrate and one of the film.", "interface_dipole_eV": "How far joining raises the film's levels against the substrate's, from where a common vacuum level puts them."}, "search": ["the learned potential PET-MAD, with D3's dispersion, relaxed 32 placings, and has a work of separation of 1.31 J/m² for this one", "Li₂PdO₂ ends, before relaxing and in one cell of its face, in Li, O at 0.5 Å, Pd at 1.0 Å, O at 1.6 Å", "Ba₅Nb₄O₁₅ ends, before relaxing and in one cell of its face, in Ba, O₃ at 0.5 Å, Nb at 1.3 Å, BaO₃ at 2.7 Å"], "other_endings": [], "bonding": "shortest distance across 2.00 Å (O–Li, the film's atom first); contacts within 1.17 times their covalent radii and 0.7 Å of both atoms' shortest: O–Li 8.5 per nm² at 2.00–2.16 Å, Ba–O 5.1 per nm² at 2.57–3.12 Å, Ba–Pd 3.4 per nm² at 2.99–3.13 Å", "structure": {"cell_A": [[-5.977, 0.0, 0.0], [0.0, -9.89, 0.0], [0.0, 0.0, 60.48]], "symbols": "Li O Pd O Li Li O Pd O Li Li O Pd O Li Li O Pd O Li Li O Pd O Li Li O Pd O Li Li O Pd O Li Li O Pd O Li Li O Pd O Li Li O Pd O Li Li O Pd O Li Li O Pd O Li Li O Pd O Li Li O Pd O Li Li O Pd O Li Li O Pd O Li Li O Pd O Li Li O Pd O Li Li O Pd O Li Li O Pd O Li Li O Pd O Li Li O Pd O Li Li O Pd O Li Li O Pd O Li Li O Pd O Li Li O Pd O Li Li O Pd O Li Li O Pd O Li Ba O O O Nb Ba O O O Nb Ba O O O Nb O O O Ba Nb O O O Ba Ba O O O Nb Ba O O O Nb Ba O O O Nb O O O Ba Nb O O O Ba Ba O O O Nb Ba O O O Nb Ba O O O Nb O O O Ba Nb O O O Ba Ba O O O Nb Ba O O O Nb Ba O O O Nb O O O Ba Nb O O O Ba", "substrate_atoms": 140, "positions_from_the_learned_potential_A": [[-2.98, -3.78, 7.34], [-1.49, -2.69, 7.77], [-2.98, -1.39, 8.26], [-1.49, -0.09, 8.76], [-1.49, -3.81, 9.33], [-1.49, -0.44, 10.66], [-1.49, -4.13, 11.19], [-2.99, -2.85, 11.7], [-1.49, -1.56, 12.21], [-2.99, -0.31, 12.72], [-1.49, -1.86, 14.1], [-2.99, -0.6, 14.62], [-2.99, -4.26, 15.14], [-1.49, -2.97, 15.66], [-2.99, -1.71, 16.18], [-1.49, -3.26, 17.56], [-2.99, -2.0, 18.07], [-1.49, -0.72, 18.6], [-1.49, -4.38, 19.12], [-2.99, -3.12, 19.63], [-1.49, -4.67, 21.02], [-2.99, -3.41, 21.53], [-1.49, -2.13, 22.05], [-2.99, -0.84, 22.58], [-2.99, -4.53, 23.09], [-2.99, -1.14, 24.47], [-2.99, -4.82, 24.98], [-1.5, -3.54, 25.51], [-2.99, -2.26, 26.03], [-1.48, -0.99, 26.52], [-2.9, -2.48, 27.95], [-1.51, -1.19, 28.4], [-4.48, -4.91, 28.84], [-3.01, -3.65, 29.42], [-1.69, -3.13, 30.8], [-1.49, -8.73, 7.34], [-5.97, -7.64, 7.77], [-1.49, -6.33, 8.26], [-5.97, -5.04, 8.76], [-5.97, -8.75, 9.33], [-5.97, -5.39, 10.66], [-5.98, -9.08, 11.19], [-1.49, -7.79, 11.7], [-5.98, -6.51, 12.21], [-1.49, -5.25, 12.72], [-5.98, -6.8, 14.1], [-1.49, -5.54, 14.62], [-1.49, -9.2, 15.14], [-5.98, -7.92, 15.66], [-1.49, -6.66, 16.18], [-5.98, -8.21, 17.56], [-1.49, -6.95, 18.07], [-5.98, -5.67, 18.6], [-5.98, -9.33, 19.12], [-1.49, -8.07, 19.63], [-5.98, -9.62, 21.02], [-1.49, -8.36, 21.53], [-5.98, -7.07, 22.05], [-1.49, -5.79, 22.58], [-1.49, -9.48, 23.09], [-1.49, -6.08, 24.47], [-1.49, -9.77, 24.98], [-0.0, -8.48, 25.49], [-1.49, -7.2, 26.01], [-0.01, -5.93, 26.53], [-1.48, -7.42, 27.92], [-0.01, -6.21, 28.43], [-3.02, -9.8, 28.82], [-1.53, -8.53, 29.44], [-5.96, -7.46, 30.05], [-5.97, -3.78, 7.34], [-4.48, -2.69, 7.77], [-5.97, -1.39, 8.26], [-4.48, -0.09, 8.76], [-4.48, -3.81, 9.33], [-4.48, -0.44, 10.66], [-4.48, -4.13, 11.19], [-5.98, -2.85, 11.7], [-4.48, -1.56, 12.21], [-0.0, -0.31, 12.72], [-4.48, -1.86, 14.1], [-0.0, -0.6, 14.62], [-5.98, -4.26, 15.14], [-4.48, -2.97, 15.66], [-0.0, -1.71, 16.18], [-4.48, -3.26, 17.56], [-0.0, -2.0, 18.07], [-4.48, -0.72, 18.6], [-4.48, -4.38, 19.12], [-0.0, -3.12, 19.63], [-4.48, -4.67, 21.02], [-0.0, -3.41, 21.53], [-4.48, -2.13, 22.05], [-5.98, -0.84, 22.58], [-0.0, -4.53, 23.09], [-5.98, -1.14, 24.47], [-0.0, -4.82, 24.98], [-4.49, -3.54, 25.52], [-0.01, -2.27, 26.05], [-4.5, -1.03, 26.52], [-0.08, -2.47, 28.05], [-4.5, -1.22, 28.39], [-1.49, -4.89, 28.89], [-5.94, -3.68, 29.53], [-4.31, -2.27, 29.95], [-4.47, -8.73, 7.34], [-2.98, -7.64, 7.77], [-4.48, -6.33, 8.26], [-2.99, -5.04, 8.76], [-2.98, -8.75, 9.33], [-2.98, -5.39, 10.66], [-2.99, -9.08, 11.19], [-4.48, -7.79, 11.7], [-2.99, -6.51, 12.21], [-4.48, -5.25, 12.72], [-2.99, -6.8, 14.1], [-4.48, -5.54, 14.62], [-4.48, -9.2, 15.14], [-2.99, -7.92, 15.66], [-4.48, -6.66, 16.18], [-2.99, -8.21, 17.56], [-4.48, -6.95, 18.07], [-2.99, -5.67, 18.6], [-2.99, -9.33, 19.12], [-4.48, -8.07, 19.63], [-2.99, -9.62, 21.02], [-4.48, -8.36, 21.53], [-2.99, -7.07, 22.05], [-4.48, -5.79, 22.58], [-4.48, -9.48, 23.09], [-4.48, -6.08, 24.47], [-4.48, -9.77, 24.98], [-2.99, -8.48, 25.5], [-4.49, -7.19, 25.99], [-2.97, -5.95, 26.5], [-4.5, -7.42, 27.86], [-2.97, -6.18, 28.36], [-0.02, -9.8, 28.86], [-4.5, -8.53, 29.33], [-3.11, -7.31, 29.93], [-1.85, -2.82, 53.14], [-5.18, -2.86, 52.83], [-3.21, -5.17, 52.86], [-0.38, -5.58, 52.9], [-1.89, -6.17, 52.06], [-4.89, -4.56, 50.82], [-1.82, -4.59, 50.54], [-3.36, -2.2, 50.6], [-0.53, -2.07, 50.57], [-1.91, -2.93, 49.53], [-1.91, -6.24, 48.3], [-0.42, -3.77, 48.3], [-3.41, -3.76, 48.31], [-1.91, -1.29, 48.3], [-4.9, -4.59, 47.07], [-4.9, -2.93, 46.06], [-3.46, -5.39, 46.04], [-0.37, -5.39, 46.04], [-1.91, -2.94, 45.86], [-1.91, -6.25, 44.58], [-1.91, -4.6, 43.77], [-3.47, -2.13, 43.76], [-0.36, -2.12, 43.75], [-4.9, -4.59, 43.29], [-1.91, -2.94, 41.62], [-4.9, -2.93, 41.13], [-3.34, -5.4, 41.15], [-0.48, -5.4, 41.15], [-1.91, -6.22, 40.32], [-4.9, -4.59, 39.05], [-1.91, -4.6, 38.84], [-3.35, -2.14, 38.86], [-0.47, -2.14, 38.86], [-1.91, -2.94, 37.84], [-1.91, -6.24, 36.6], [-0.42, -3.77, 36.6], [-3.41, -3.76, 36.6], [-1.91, -1.29, 36.6], [-4.9, -4.61, 35.39], [-4.88, -2.96, 34.34], [-3.47, -5.42, 34.34], [-0.34, -5.42, 34.35], [-1.93, -2.96, 34.2], [-1.87, -6.27, 32.85], [-1.88, -4.57, 32.15], [-3.57, -2.1, 31.88], [-0.43, -2.11, 32.06], [-4.88, -4.65, 31.82], [-4.83, -7.77, 53.14], [-2.19, -7.8, 52.83], [-0.22, -0.23, 52.86], [-3.36, -0.63, 52.9], [-4.88, -1.23, 52.06], [-1.91, -9.51, 50.82], [-4.81, -9.54, 50.54], [-0.37, -7.15, 50.6], [-3.52, -7.02, 50.57], [-4.9, -7.88, 49.53], [-4.9, -1.29, 48.3], [-3.41, -8.71, 48.3], [-0.42, -8.71, 48.31], [-4.9, -6.24, 48.3], [-1.91, -9.54, 47.07], [-1.91, -7.88, 46.06], [-0.47, -0.45, 46.04], [-3.36, -0.45, 46.04], [-4.9, -7.88, 45.86], [-4.9, -1.31, 44.58], [-4.9, -9.55, 43.77], [-0.48, -7.07, 43.76], [-3.35, -7.07, 43.75], [-1.91, -9.54, 43.29], [-4.9, -7.88, 41.62], [-1.91, -7.87, 41.13], [-0.35, -0.46, 41.15], [-3.47, -0.46, 41.15], [-4.9, -1.28, 40.32], [-1.91, -9.54, 39.05], [-4.9, -9.54, 38.84], [-0.36, -7.08, 38.86], [-3.46, -7.08, 38.86], [-4.9, -7.89, 37.84], [-4.9, -1.29, 36.6], [-3.41, -8.71, 36.6], [-0.42, -8.71, 36.6], [-4.9, -6.24, 36.6], [-1.91, -9.55, 35.39], [-1.9, -7.9, 34.3], [-0.48, -0.49, 34.39], [-3.33, -0.48, 34.33], [-4.88, -7.89, 34.11], [-4.94, -1.34, 32.89], [-5.0, -9.57, 32.18], [-0.43, -6.98, 31.95], [-3.26, -7.02, 31.9], [-1.9, -9.65, 31.75]], "relaxed_positions_A": [[-2.98, -3.78, 7.34], [-1.49, -2.69, 7.77], [-2.98, -1.39, 8.26], [-1.49, -0.09, 8.76], [-1.49, -3.81, 9.33], [-1.49, -0.44, 10.66], [-1.49, -4.13, 11.19], [-2.99, -2.85, 11.7], [-1.49, -1.56, 12.21], [-2.99, -0.31, 12.72], [-1.49, -1.86, 14.1], [-2.99, -0.6, 14.62], [-2.99, -4.26, 15.14], [-1.49, -2.97, 15.66], [-2.99, -1.71, 16.18], [-1.49, -3.26, 17.56], [-2.99, -2.0, 18.07], [-1.49, -0.72, 18.6], [-1.49, -4.38, 19.12], [-2.99, -3.12, 19.63], [-1.49, -4.67, 21.02], [-2.99, -3.41, 21.53], [-1.49, -2.13, 22.05], [-2.99, -0.84, 22.58], [-2.99, -4.53, 23.09], [-2.99, -1.14, 24.47], [-2.99, -4.82, 24.98], [-1.49, -3.54, 25.52], [-2.99, -2.26, 26.05], [-1.49, -0.99, 26.53], [-2.9, -2.49, 27.97], [-1.52, -1.2, 28.43], [-4.48, -4.92, 28.85], [-3.02, -3.66, 29.47], [-1.69, -3.12, 30.83], [-1.49, -8.73, 7.34], [-5.97, -7.64, 7.77], [-1.49, -6.33, 8.26], [-5.97, -5.04, 8.76], [-5.97, -8.75, 9.33], [-5.97, -5.39, 10.66], [-5.98, -9.08, 11.19], [-1.49, -7.79, 11.7], [-5.98, -6.51, 12.21], [-1.49, -5.25, 12.72], [-5.98, -6.8, 14.1], [-1.49, -5.54, 14.62], [-1.49, -9.2, 15.14], [-5.98, -7.92, 15.66], [-1.49, -6.66, 16.18], [-5.98, -8.21, 17.56], [-1.49, -6.95, 18.07], [-5.98, -5.67, 18.6], [-5.98, -9.33, 19.12], [-1.49, -8.07, 19.63], [-5.98, -9.62, 21.02], [-1.49, -8.36, 21.53], [-5.98, -7.07, 22.05], [-1.49, -5.79, 22.58], [-1.49, -9.48, 23.09], [-1.49, -6.08, 24.47], [-1.49, -9.77, 24.98], [-0.0, -8.48, 25.5], [-1.49, -7.2, 26.02], [-0.02, -5.94, 26.52], [-1.49, -7.44, 27.92], [-0.01, -6.21, 28.43], [-3.02, -9.81, 28.86], [-1.54, -8.53, 29.48], [-5.96, -7.44, 30.05], [-5.97, -3.78, 7.34], [-4.48, -2.69, 7.77], [-5.97, -1.39, 8.26], [-4.48, -0.09, 8.76], [-4.48, -3.81, 9.33], [-4.48, -0.44, 10.66], [-4.48, -4.13, 11.19], [-5.98, -2.85, 11.7], [-4.48, -1.56, 12.21], [0.0, -0.31, 12.72], [-4.48, -1.86, 14.1], [0.0, -0.6, 14.62], [-5.98, -4.26, 15.14], [-4.48, -2.97, 15.66], [0.0, -1.71, 16.18], [-4.48, -3.26, 17.56], [0.0, -2.0, 18.07], [-4.48, -0.72, 18.6], [-4.48, -4.38, 19.12], [0.0, -3.12, 19.63], [-4.48, -4.67, 21.02], [0.0, -3.41, 21.53], [-4.48, -2.13, 22.05], [-5.98, -0.84, 22.58], [0.0, -4.53, 23.09], [-5.98, -1.14, 24.47], [0.0, -4.82, 24.98], [-4.48, -3.54, 25.53], [-0.01, -2.27, 26.07], [-4.5, -1.03, 26.52], [-0.09, -2.49, 28.05], [-4.51, -1.22, 28.41], [-1.49, -4.91, 28.93], [-5.94, -3.68, 29.57], [-4.35, -2.28, 29.95], [-4.47, -8.73, 7.34], [-2.98, -7.64, 7.77], [-4.48, -6.33, 8.26], [-2.99, -5.04, 8.76], [-2.98, -8.75, 9.33], [-2.98, -5.39, 10.66], [-2.99, -9.08, 11.19], [-4.48, -7.79, 11.7], [-2.99, -6.51, 12.21], [-4.48, -5.25, 12.72], [-2.99, -6.8, 14.1], [-4.48, -5.54, 14.62], [-4.48, -9.2, 15.14], [-2.99, -7.92, 15.66], [-4.48, -6.66, 16.18], [-2.99, -8.21, 17.56], [-4.48, -6.95, 18.07], [-2.99, -5.67, 18.6], [-2.99, -9.33, 19.12], [-4.48, -8.07, 19.63], [-2.99, -9.62, 21.02], [-4.48, -8.36, 21.53], [-2.99, -7.07, 22.05], [-4.48, -5.79, 22.58], [-4.48, -9.48, 23.09], [-4.48, -6.08, 24.47], [-4.48, -9.77, 24.98], [-2.99, -8.48, 25.5], [-4.49, -7.19, 26.0], [-2.98, -5.95, 26.49], [-4.51, -7.43, 27.87], [-2.98, -6.19, 28.37], [-0.02, -9.81, 28.9], [-4.5, -8.52, 29.36], [-3.1, -7.32, 29.95], [-1.82, -2.8, 53.19], [-5.15, -2.83, 52.88], [-3.18, -5.15, 52.91], [-0.35, -5.56, 52.95], [-1.87, -6.15, 52.11], [-4.87, -4.54, 50.87], [-1.8, -4.57, 50.58], [-3.33, -2.18, 50.65], [-0.5, -2.05, 50.62], [-1.89, -2.91, 49.58], [-1.89, -6.22, 48.35], [-0.4, -3.75, 48.35], [-3.39, -3.74, 48.35], [-1.89, -1.27, 48.35], [-4.88, -4.57, 47.12], [-4.88, -2.91, 46.11], [-3.44, -5.37, 46.09], [-0.35, -5.37, 46.09], [-1.89, -2.92, 45.91], [-1.89, -6.23, 44.63], [-1.89, -4.58, 43.82], [-3.45, -2.11, 43.8], [-0.34, -2.1, 43.8], [-4.88, -4.57, 43.34], [-1.89, -2.92, 41.67], [-4.88, -2.91, 41.18], [-3.32, -5.38, 41.2], [-0.46, -5.38, 41.2], [-1.89, -6.2, 40.37], [-4.88, -4.57, 39.1], [-1.89, -4.58, 38.89], [-3.33, -2.12, 38.91], [-0.45, -2.12, 38.91], [-1.89, -2.92, 37.89], [-1.89, -6.22, 36.65], [-0.4, -3.75, 36.65], [-3.39, -3.74, 36.65], [-1.89, -1.27, 36.65], [-4.87, -4.6, 35.43], [-4.86, -2.94, 34.4], [-3.45, -5.4, 34.39], [-0.33, -5.4, 34.4], [-1.91, -2.94, 34.24], [-1.84, -6.26, 32.89], [-1.86, -4.56, 32.2], [-3.53, -2.09, 31.94], [-0.41, -2.1, 32.11], [-4.84, -4.64, 31.81], [-4.81, -7.75, 53.19], [-2.17, -7.78, 52.88], [-0.2, -0.21, 52.91], [-3.34, -0.61, 52.95], [-4.86, -1.2, 52.11], [-1.88, -9.49, 50.87], [-4.79, -9.52, 50.58], [-0.35, -7.13, 50.65], [-3.49, -7.0, 50.62], [-4.87, -7.86, 49.58], [-4.88, -1.27, 48.35], [-3.38, -8.69, 48.35], [-0.4, -8.69, 48.35], [-4.88, -6.22, 48.35], [-1.89, -9.51, 47.12], [-1.89, -7.86, 46.11], [-0.45, -0.43, 46.09], [-3.33, -0.43, 46.09], [-4.88, -7.86, 45.91], [-4.88, -1.29, 44.63], [-4.88, -9.53, 43.82], [-0.46, -7.05, 43.8], [-3.32, -7.05, 43.8], [-1.89, -9.52, 43.34], [-4.88, -7.86, 41.67], [-1.89, -7.85, 41.18], [-0.33, -0.44, 41.2], [-3.45, -0.44, 41.2], [-4.88, -1.25, 40.37], [-1.89, -9.52, 39.1], [-4.88, -9.52, 38.89], [-0.34, -7.06, 38.91], [-3.44, -7.06, 38.91], [-4.88, -7.86, 37.89], [-4.88, -1.27, 36.65], [-3.38, -8.69, 36.65], [-0.4, -8.69, 36.65], [-4.88, -6.22, 36.65], [-1.88, -9.53, 35.42], [-1.87, -7.88, 34.36], [-0.46, -0.47, 34.44], [-3.31, -0.45, 34.38], [-4.85, -7.88, 34.14], [-4.91, -1.33, 32.93], [-4.98, -9.56, 32.23], [-0.4, -6.97, 31.99], [-3.24, -7.02, 31.96], [-1.87, -9.66, 31.76]], "largest_force_eV_per_A": 0.018}, "run_times": ["structure search with the learned potential PET-MAD and D3 (236 atoms): 518 s on 16 vCPUs (AMD EPYC).", "r²SCAN+rVV10 potentials and edges of a bulk crystal in our DFT code, 2 runs (5 to 24 atoms): 6 to 11 s each on 16 vCPUs (AMD EPYC, Intel Xeon).", "HSE06 band edges of a bulk crystal in our DFT code (5 atoms): 6 s on 16 vCPUs (AMD EPYC).", "HSE06 band edges of a bulk crystal in our DFT code (24 atoms): 9 s on 60 vCPUs (AMD EPYC).", "r²SCAN+rVV10 relaxation of a slab in our DFT code, 3 runs (96 to 236 atoms): 100 to 1,551 s each on 16 vCPUs (AMD EPYC, Intel Xeon).", "r²SCAN+rVV10 single point of a slab in our DFT code, 3 runs (96 to 236 atoms): 45 to 282 s each on 16 vCPUs (AMD EPYC, Intel Xeon)."]}